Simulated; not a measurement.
{"material": "P2₁/m TiS₃(001) on P2/c ScNbO₄(010)", "family": "junctions of semiconductors and insulators", "design": {"substrate": "ScNbO4", "film": "TiS3", "fit": 1}, "method": "One abrupt interface between two stoichiometric slabs in vacuum, at 0 K, with the film strained to the substrate. Indices are on the axes of each space group's standard setting. Each crystal was relaxed beforehand in r²SCAN+rVV10 in VASP. The learned potential PET-MAD ranked its faces and endings, and with D3 chose the arrangement, and but for magnetic metals and some other magnets set the film's thinning and inner displacements and each slab's far face, which DFT holds as they are. r²SCAN+rVV10 in our DFT code (PAW, 480 eV, dipole correction) relaxed up to 6 Å on each side of the interface, and the same atoms of each slab alone, for up to three pairs of endings. The values are those of the pair with the highest work of separation less the cost of its two cuts, which is the potential's less what the bare slabs gain in DFT. Band edges are those of the unstrained bulk crystals in HSE06, plus any spin–orbit shift from r²SCAN in VASP, lined up by the atoms' potentials in each slab's middle, and followed to the interface along any field there.", "check_against_measurements": {"summary": "The valence offsets were compared with published measurements on 103 pairs, whatever face was measured, and the conduction offsets on 40, many of them derived from measured gaps. They were 0.91 and 0.93 eV off (root mean square). Half of the valence offsets were within 0.38 eV, but 19 missed by over 1 eV, and the worst by 3.9 eV. Sorted afterwards, those with a face that is said to be made neutral by a partly filled plane, or with a warning of a field, did no better than predicting no change, and those with a gap of over 6 eV were about 1.2 eV off. The work and the dipole are unchecked. About a fifth of the library was added after this comparison: most of its magnets, ordered alloys and semimetals, every crystal of over 24 atoms, and those with Pr, Nd or a noble gas.", "properties": {"valence offset": {"bar": "missed, with a mean error in a change of 0.92 eV, against a bar of 0.35 and 1.76 for predicting no change", "least_change_taken_as_resolved": "0.95 eV"}, "conduction offset": {"bar": "missed, with a mean error in a change of 0.70 eV, against a bar of 0.35 and 1.42 for predicting no change", "least_change_taken_as_resolved": "0.95 eV"}}}, "warnings": ["Nothing tests how far the two crystals would react in time, or whether this interface could be grown. Other faces, endings or oxygen contents can give very different values."], "substrate": {"formula": "ScNbO4", "space_group": "P2/c", "lattice_lengths_A": [4.818, 5.673, 5.089], "face": "(010)", "cells_in_the_ending": 1, "outer_planes_before_relaxing": "O₂, Sc at 0.4 Å, Nb at 1.2 Å, O₂ at 1.6 Å", "on_the_relaxed_bare_face": "each element's outermost atom lies at a depth of 0.0 Å for O, 0.6 Å for Sc and 1.1 Å for Nb", "hse06_gap_eV": 5.14, "r2scan_rvv10_gap_without_spin_orbit_coupling_eV": 4.0, "spin_orbit_coupling_included": true, "bare_ionisation_energy_eV": 8.05, "bare_electron_affinity_eV": 2.91}, "film": {"formula": "TiS3", "space_group": "P2_1/m", "lattice_lengths_A": [4.988, 3.403, 8.81], "face": "(001)", "cells_in_the_ending": 1, "outer_planes_before_relaxing": "S₂, Ti at 1.5 Å, S at 2.4 Å", "on_the_relaxed_bare_face": "each element's outermost atom lies at a depth of 0.0 Å for S and 1.5 Å for Ti", "note": "The lattice lengths are the unstrained crystal's, and the bare levels the strained film's.", "hse06_gap_eV": 1.09, "r2scan_rvv10_gap_without_spin_orbit_coupling_eV": 0.49, "spin_orbit_coupling_included": false, "bare_ionisation_energy_eV": 5.8, "bare_electron_affinity_eV": 4.72}, "fit": "3 cells of TiS₃(001) on 2 of ScNbO₄(010), with [100] along [100], in 49.0 Å² and 168 atoms; the film is strained by +0.0% and −3.7% in the plane and +1.1% along its normal", "values": {"valence_offset_eV": 1.91, "conduction_offset_eV": -2.14, "work_of_separation_J_per_m2": 0.34, "shortest_distance_across_A": 3.0, "interface_dipole_eV": -0.33, "alignment": "straddling (type I), with the lower conduction edge in TiS₃ and the higher valence edge in TiS₃"}, "standard_errors": {}, "definitions": {"valence_offset_eV": "The film's valence edge less the substrate's.", "conduction_offset_eV": "The film's conduction edge less the substrate's.", "work_of_separation_J_per_m2": "The energy to part the interface into two relaxed slabs, with the film still strained.", "shortest_distance_across_A": "The shortest distance between an atom of the substrate and one of the film.", "interface_dipole_eV": "How far joining raises the film's levels against the substrate's, from where a common vacuum level puts them."}, "search": ["the learned potential PET-MAD, with D3's dispersion, relaxed 32 placings, and has a work of separation of 0.36 J/m² for this one", "ScNbO₄ ends, before relaxing and in one cell of its face, in O₂, Sc at 0.4 Å, Nb at 1.2 Å, O₂ at 1.6 Å", "TiS₃ ends, before relaxing and in one cell of its face, in S₂, Ti at 1.5 Å, S at 2.4 Å"], "other_endings": [], "bonding": "shortest distance across 3.00 Å (S–O, the film's atom first); contacts within 1.17 times their covalent radii and 0.7 Å of both atoms' shortest: none", "structure": {"cell_A": [[4.818, 0.0, 0.0], [0.203, 10.176, 0.0], [0.0, 0.0, 60.48]], "symbols": "O O Sc Nb O O O O Nb Sc O O O O Sc Nb O O O O Nb Sc O O O O Sc Nb O O O O Nb Sc O O O O Sc Nb O O O O Nb Sc O O O O Sc Nb O O O O Nb Sc O O O O Sc Nb O O O O Nb Sc O O O O Sc Nb O O O O Nb Sc O O O O Sc Nb O O O O Nb Sc O O S S Ti S S Ti S S S S Ti S S Ti S S S S Ti S S Ti S S S S Ti S S Ti S S S S Ti S S Ti S S S S Ti S S Ti S S S S Ti S S Ti S S S S Ti S S Ti S S S S Ti S S Ti S S", "substrate_atoms": 96, "positions_from_the_learned_potential_A": [[1.34, 4.84, 6.52], [3.61, 2.81, 6.52], [4.84, 1.28, 7.17], [2.48, 3.82, 7.58], [1.36, 2.3, 8.16], [3.5, 0.25, 8.16], [3.54, 2.81, 9.29], [1.42, 4.83, 9.29], [2.44, 1.28, 9.8], [0.08, 3.82, 10.49], [3.68, 0.46, 10.93], [1.18, 2.09, 10.93], [1.23, 4.61, 12.18], [3.74, 3.02, 12.18], [0.03, 1.27, 12.58], [2.49, 3.82, 13.33], [1.4, 2.23, 13.78], [3.47, 0.31, 13.78], [3.52, 2.86, 14.97], [1.45, 4.78, 14.97], [2.43, 1.27, 15.42], [4.89, 3.82, 16.18], [3.69, 0.47, 16.57], [1.18, 2.07, 16.57], [1.23, 4.61, 17.86], [3.74, 3.02, 17.86], [0.03, 1.27, 18.25], [2.49, 3.82, 19.01], [1.4, 2.23, 19.45], [3.47, 0.31, 19.45], [3.52, 2.86, 20.64], [1.45, 4.78, 20.64], [2.43, 1.27, 21.09], [4.89, 3.82, 21.85], [3.69, 0.47, 22.24], [1.18, 2.07, 22.24], [1.23, 4.63, 23.51], [3.74, 3.01, 23.5], [0.03, 1.27, 23.92], [2.49, 3.83, 24.64], [1.4, 2.26, 25.11], [3.48, 0.28, 25.09], [3.57, 2.83, 26.27], [1.4, 4.81, 26.31], [2.45, 1.27, 26.79], [0.08, 3.78, 27.36], [3.61, 0.33, 27.85], [1.33, 2.23, 27.89], [1.45, 9.92, 6.52], [3.72, 7.9, 6.52], [4.94, 6.37, 7.17], [2.58, 8.91, 7.58], [1.46, 7.39, 8.16], [3.6, 5.34, 8.16], [3.64, 7.9, 9.29], [1.52, 9.92, 9.29], [2.54, 6.36, 9.8], [0.18, 8.9, 10.49], [3.78, 5.54, 10.93], [1.28, 7.18, 10.93], [1.33, 9.7, 12.18], [3.84, 8.11, 12.18], [4.94, 6.36, 12.58], [2.59, 8.9, 13.33], [1.5, 7.32, 13.78], [3.57, 5.4, 13.78], [3.62, 7.94, 14.97], [1.55, 9.86, 14.97], [2.54, 6.36, 15.42], [5.0, 8.9, 16.18], [3.79, 5.56, 16.57], [1.28, 7.16, 16.57], [1.33, 9.7, 17.86], [3.84, 8.11, 17.86], [4.94, 6.36, 18.25], [2.59, 8.9, 19.01], [1.5, 7.32, 19.45], [3.57, 5.4, 19.45], [3.62, 7.94, 20.64], [1.55, 9.86, 20.64], [2.54, 6.36, 21.09], [5.0, 8.9, 21.85], [3.79, 5.56, 22.24], [1.28, 7.16, 22.24], [1.33, 9.71, 23.51], [3.84, 8.09, 23.51], [0.13, 6.36, 23.93], [2.59, 8.9, 24.64], [1.5, 7.35, 25.13], [3.56, 5.39, 25.11], [3.67, 7.91, 26.31], [1.52, 9.89, 26.28], [2.54, 6.35, 26.83], [0.2, 8.91, 27.34], [3.67, 5.36, 27.89], [1.42, 7.35, 27.92], [2.9, 4.65, 53.96], [0.1, 4.57, 53.96], [3.95, 6.31, 52.46], [1.54, 6.31, 51.52], [3.91, 4.61, 50.69], [1.5, 4.61, 49.75], [0.52, 6.35, 48.25], [2.54, 6.26, 48.23], [4.0, 4.67, 45.15], [1.21, 4.57, 45.14], [0.23, 6.31, 43.64], [2.64, 6.31, 42.7], [0.19, 4.61, 41.85], [2.6, 4.61, 40.91], [1.62, 6.35, 39.42], [3.64, 6.26, 39.39], [0.29, 4.67, 36.32], [2.31, 4.57, 36.31], [1.33, 6.31, 34.81], [3.73, 6.31, 33.89], [1.29, 4.61, 33.04], [3.69, 4.62, 32.11], [2.73, 6.34, 30.64], [4.75, 6.29, 30.66], [2.96, 8.05, 53.96], [0.17, 7.96, 53.96], [4.02, 9.7, 52.46], [1.61, 9.7, 51.52], [3.98, 8.0, 50.69], [1.57, 8.0, 49.75], [0.59, 9.74, 48.25], [2.61, 9.66, 48.23], [4.07, 8.06, 45.15], [1.28, 7.96, 45.14], [0.3, 9.7, 43.64], [2.71, 9.7, 42.7], [0.26, 8.01, 41.85], [2.67, 8.0, 40.91], [1.68, 9.74, 39.42], [3.71, 9.66, 39.39], [0.35, 8.06, 36.32], [2.38, 7.96, 36.31], [1.4, 9.7, 34.81], [3.81, 9.72, 33.86], [1.36, 8.01, 33.05], [3.77, 8.0, 32.12], [2.77, 9.73, 30.66], [4.79, 9.6, 30.52], [2.83, 1.26, 53.96], [0.04, 1.18, 53.96], [3.88, 2.92, 52.46], [1.47, 2.91, 51.52], [3.85, 1.22, 50.69], [1.44, 1.22, 49.75], [0.45, 2.96, 48.25], [2.48, 2.87, 48.23], [3.94, 1.28, 45.15], [1.14, 1.17, 45.14], [0.16, 2.92, 43.64], [2.57, 2.91, 42.7], [0.12, 1.22, 41.85], [2.53, 1.22, 40.91], [1.55, 2.96, 39.42], [3.57, 2.87, 39.39], [0.22, 1.28, 36.32], [2.24, 1.17, 36.31], [1.26, 2.92, 34.81], [3.68, 2.9, 33.86], [1.23, 1.22, 33.01], [3.64, 1.23, 32.06], [2.55, 2.96, 30.73], [4.55, 2.95, 30.4]], "relaxed_positions_A": [[1.34, 4.84, 6.52], [3.61, 2.81, 6.52], [4.84, 1.28, 7.17], [2.48, 3.82, 7.58], [1.36, 2.3, 8.16], [3.5, 0.25, 8.16], [3.54, 2.81, 9.29], [1.42, 4.83, 9.29], [2.44, 1.28, 9.8], [0.08, 3.82, 10.49], [3.68, 0.46, 10.93], [1.18, 2.09, 10.93], [1.23, 4.61, 12.18], [3.74, 3.02, 12.18], [0.03, 1.27, 12.58], [2.49, 3.82, 13.33], [1.4, 2.23, 13.78], [3.47, 0.31, 13.78], [3.52, 2.86, 14.97], [1.45, 4.78, 14.97], [2.43, 1.27, 15.42], [4.89, 3.82, 16.18], [3.69, 0.47, 16.57], [1.18, 2.07, 16.57], [1.23, 4.61, 17.86], [3.74, 3.02, 17.86], [0.03, 1.27, 18.25], [2.49, 3.82, 19.01], [1.4, 2.23, 19.45], [3.47, 0.31, 19.45], [3.52, 2.86, 20.64], [1.45, 4.78, 20.64], [2.43, 1.27, 21.09], [4.89, 3.82, 21.85], [3.69, 0.47, 22.24], [1.18, 2.07, 22.24], [1.23, 4.63, 23.51], [3.74, 3.01, 23.51], [0.03, 1.27, 23.92], [2.49, 3.82, 24.64], [1.4, 2.26, 25.11], [3.48, 0.28, 25.1], [3.57, 2.83, 26.27], [1.41, 4.81, 26.3], [2.45, 1.27, 26.79], [0.08, 3.79, 27.35], [3.61, 0.32, 27.86], [1.33, 2.24, 27.89], [1.45, 9.92, 6.52], [3.72, 7.9, 6.52], [4.94, 6.37, 7.17], [2.58, 8.91, 7.58], [1.46, 7.39, 8.16], [3.6, 5.34, 8.16], [3.64, 7.9, 9.29], [1.52, 9.92, 9.29], [2.54, 6.36, 9.8], [0.18, 8.9, 10.49], [3.78, 5.54, 10.93], [1.28, 7.18, 10.93], [1.33, 9.7, 12.18], [3.84, 8.11, 12.18], [4.94, 6.36, 12.58], [2.59, 8.9, 13.33], [1.5, 7.32, 13.78], [3.57, 5.4, 13.78], [3.62, 7.94, 14.97], [1.55, 9.86, 14.97], [2.54, 6.36, 15.42], [5.0, 8.9, 16.18], [3.79, 5.56, 16.57], [1.28, 7.16, 16.57], [1.33, 9.7, 17.86], [3.84, 8.11, 17.86], [4.94, 6.36, 18.25], [2.59, 8.9, 19.01], [1.5, 7.32, 19.45], [3.57, 5.4, 19.45], [3.62, 7.94, 20.64], [1.55, 9.86, 20.64], [2.54, 6.36, 21.09], [5.0, 8.9, 21.85], [3.79, 5.56, 22.24], [1.28, 7.16, 22.24], [1.34, 9.71, 23.51], [3.84, 8.09, 23.51], [0.13, 6.36, 23.93], [2.59, 8.9, 24.64], [1.49, 7.34, 25.13], [3.57, 5.39, 25.11], [3.66, 7.9, 26.3], [1.53, 9.9, 26.28], [2.54, 6.35, 26.82], [0.2, 8.91, 27.33], [3.67, 5.35, 27.9], [1.41, 7.35, 27.92], [2.89, 4.65, 54.0], [0.1, 4.57, 54.0], [3.94, 6.31, 52.5], [1.53, 6.31, 51.56], [3.91, 4.61, 50.73], [1.5, 4.61, 49.79], [0.51, 6.35, 48.3], [2.53, 6.26, 48.27], [4.0, 4.67, 45.19], [1.2, 4.57, 45.18], [0.22, 6.31, 43.68], [2.63, 6.31, 42.74], [0.18, 4.62, 41.89], [2.59, 4.61, 40.96], [1.61, 6.35, 39.46], [3.63, 6.26, 39.44], [0.28, 4.67, 36.36], [2.3, 4.57, 36.35], [1.32, 6.31, 34.85], [3.73, 6.31, 33.93], [1.28, 4.62, 33.07], [3.69, 4.63, 32.13], [2.72, 6.35, 30.65], [4.75, 6.27, 30.66], [2.95, 8.05, 54.0], [0.16, 7.96, 54.0], [4.01, 9.7, 52.5], [1.6, 9.7, 51.56], [3.97, 8.01, 50.73], [1.56, 8.0, 49.79], [0.58, 9.74, 48.3], [2.6, 9.66, 48.27], [4.06, 8.06, 45.19], [1.27, 7.96, 45.18], [0.29, 9.7, 43.68], [2.7, 9.7, 42.74], [0.25, 8.01, 41.89], [2.66, 8.0, 40.96], [1.68, 9.74, 39.46], [3.7, 9.66, 39.44], [0.34, 8.06, 36.36], [2.37, 7.96, 36.35], [1.39, 9.7, 34.85], [3.8, 9.72, 33.91], [1.35, 8.01, 33.07], [3.76, 7.99, 32.14], [2.76, 9.74, 30.68], [4.79, 9.6, 30.55], [2.82, 1.26, 54.0], [0.03, 1.18, 54.0], [3.87, 2.92, 52.5], [1.46, 2.91, 51.56], [3.84, 1.22, 50.73], [1.43, 1.22, 49.79], [0.44, 2.96, 48.3], [2.47, 2.87, 48.27], [3.93, 1.28, 45.19], [1.14, 1.18, 45.18], [0.15, 2.92, 43.68], [2.56, 2.92, 42.74], [0.12, 1.22, 41.89], [2.53, 1.22, 40.96], [1.54, 2.96, 39.46], [3.56, 2.87, 39.44], [0.21, 1.28, 36.36], [2.23, 1.18, 36.35], [1.25, 2.92, 34.85], [3.67, 2.91, 33.9], [1.22, 1.22, 33.05], [3.64, 1.22, 32.1], [2.54, 2.97, 30.76], [4.56, 2.93, 30.44]], "largest_force_eV_per_A": 0.054}, "run_times": ["structure search with the learned potential PET-MAD and D3 (168 atoms): 205 s on 16 vCPUs (AMD EPYC).", "r²SCAN+rVV10 potentials and edges of a bulk crystal in our DFT code, 2 runs (8 to 12 atoms): 4 to 5 s each on 16 vCPUs (AMD EPYC).", "HSE06 band edges of a bulk crystal in our DFT code, 2 runs (8 to 12 atoms): 6 to 7 s each on 16 vCPUs (AMD EPYC).", "r²SCAN+rVV10 relaxation of a slab in our DFT code, 3 runs (72 to 168 atoms): 55 to 248 s each on 16 vCPUs (AMD EPYC, Intel Xeon).", "r²SCAN+rVV10 single point of a slab in our DFT code, 3 runs (72 to 168 atoms): 24 to 190 s each on 16 vCPUs (AMD EPYC, Intel Xeon)."]}